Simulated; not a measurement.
{"capacitor": "A film of polar (Pca2₁) Hf₀.₅Zr₀.₅O₂ (001), 8 cation planes thick, at the polar bulk's lattice, between Ti-ended TiN(111) electrodes, polarised upwards, with one added H atom between cation planes 4 and 5", "model": "It's a periodic stack at 0 K, which starts as one domain with abrupt, coherent interfaces, though the search may move their outermost anions. One slab of the electrode joins the film's top to the next image's bottom, which shorts the capacitor. The cell's area is 79.2 Å², each plane has 6 of the film's cations, and the electrodes are strained onto it. The alloy is one ordered arrangement, with the same composition in every layer, so its gap can differ from a random alloy's. Unless a change is named, the film starts stoichiometric, with each face ending in half of a plane of O, one for each outermost cation. Polarisation is counted from the cubic fluorite's, with every O kept between its two planes of cations.", "method": "Plane-wave PAW DFT in VASP 6.6.1 at 520 eV, with 2 irreducible k-points, Gaussian smearing of 0.15 eV and no spin. For each face the learned potential PET-MAD proposed structures, from a basin-hopping search of the registry and the outermost atoms' places, at one orientation of the electrode. Where it found several low ones, they were ranked by three DFT steps each, in a film of 6 cation planes whose middle was held as in the bulk. The whole stack's atoms and its third cell vector were then relaxed in r²SCAN+rVV10, with PET-MAD proposing the steps. Every other method is a single point on that structure. In that relaxed stack PET-MAD tried 24 places for the atom. PET-MAD can miss a charged form or a better site, so a last start was copied from the ion that DFT found in another of our calculations. After three DFT steps the potential's best starts, and then that one, had 1.41 eV, 1.42 eV and 0.00 eV over the one that was relaxed in r²SCAN+rVV10, as a neutral cell. The defect repeats every 79 Å² (1.3×10¹⁴ cm⁻²), with its nearest image 5.2 Å away. A defect can trade electrons with the electrodes, and a charged one is then a sheet of charge, which can cost more than a dilute one would. The H comes from H₂ at 0 K, with no zero-point energy or correction of the molecule's binding. Where atoms took each other's sites, the defect is given where it ended. The bands' shifts are those of the electrostatic potential at the cations. A barrier is the distance from the Fermi level to the film's band edge, extrapolated to its outermost cations along the straight line of the electrostatic potential at its middle's atoms, whose slope is the field. In a polar (001) fluorite that line is fitted with a tail from each face, which falls to 31% a plane, so its field is the one that the middle would have without the faces' distortions. r²SCAN+rVV10's edges are those of a crystal that repeats the film's middle, on a Γ-centred mesh and without spin–orbit coupling. A layer's offset is null where it lacks a fifth or more of the bulk's anions.", "known_errors": "These energies have no measured values to be checked against. Faces of nearly the same energy can have very different barriers, and the search can miss a lower one. Between HfO₂, Hf₀.₅Zr₀.₅O₂ and ZrO₂ on one electrode, beyond the usual shift between those films, 30% of the barriers differed by over 0.25 eV (14% of their mean), and the worst by 2.5 eV, which can reverse the change on switching. So such a difference may come from the face that was found, and not from the film or electrode.", "numerical_checks": "The relaxation took 10 DFT points, and left a largest force of 0.037 eV/Å. A single point with spin ended with moments of up to 0.29 µB, on Ti, and an energy 0.130 eV a cell lower.", "the_film's_bulk": {"lattice": "stress-free", "atoms_in_its_cell": 12, "that_cell's_r²SCAN+rVV10_edges_A": [5.245, 5.035, 5.057], "angles_deg": [90.0, 90.0, 90.0], "gaps_eV": {"r²SCAN+rVV10": 4.59, "PBEsol": 4.03, "LDA": 3.97, "RPBE": 4.14, "TASK": 5.33, "HSE06": 5.75}, "the_polar_phase's_r²SCAN+rVV10_polarisation_across_the_film_uC_per_cm2": 54.7, "its_PBEsol_optical_permittivity": 5.22}, "the_electrodes": {"crystal": "rock-salt TiN", "face": "Ti-ended TiN(111)", "r²SCAN+rVV10_bulk_a_b_c_A": [4.222, 4.222, 4.222], "principal_strains_to_fit_the_film_percent": [1.4, 1.2], "atomic_planes": 7, "atoms_in_its_first_plane": {"Ti": 10}}, "energy_to_make_it_eV": {"r²SCAN+rVV10": 0.23, "PBEsol": 0.18, "LDA": 0.07, "RPBE": 0.46, "the_methods_agree_in_sign": "yes", "PBEsol_on_a_finer_k-mesh": 0.19, "r²SCAN+rVV10_with_spin": 0.21}, "without_the_defect": {"outcome": "It stays polar, with 90% of the bulk's polarisation across its middle, though at a face it became distorted.", "r²SCAN+rVV10_barriers_at_the_bottom_and_top_eV": {"for_electrons": [0.93, 0.39], "for_holes": [3.65, 4.19]}, "r²SCAN+rVV10_upward_field_MV_per_cm": -3.1}, "r²SCAN+rVV10_surroundings": {"the_moved_or_added_atom": {"height_above_the_bottom_cation_plane_A": 9.58, "its_nearest_atoms_A": "Hf 2.00; Zr 2.04; O 2.13; O 2.26; Hf 2.27; O 2.28; O 2.28; O 2.37", "Bader_charge_e": -0.54}, "electrons_that_the_electrode's_own_atoms_gain_at_the_bottom_and_top_by_Bader": [-0.04, -0.02], "cation_planes_from_the_bottom": {"height_A": [0.0, 2.49, 5.02, 7.55, 10.05, 12.59, 15.11, 17.43], "cations'_offset_above_their_layer's_anions_A": [null, 0.28, 0.29, 0.3, 0.23, 0.2, 0.13, null], "that_offset_in_the_bulk_A": [0.29, 0.29, 0.29, 0.29, 0.29, 0.29, 0.29, 0.29], "states_at_the_Fermi_level_per_eV_and_cation": [0.22, 0.011, 0.0013, 0.00016, 0.00049, 0.0073, 0.039, 0.29], "cations'_mean_Bader_charge_e": [2.21, 2.67, 2.67, 2.66, 2.66, 2.64, 2.55, 2.0], "that_offset_without_the_defect_A": [null, 0.25, 0.26, 0.26, 0.26, 0.26, 0.18, null], "the_defect's_shift_of_the_bands_against_the_Fermi_level_eV": [0.04, 0.13, 0.22, 0.3, 0.2, 0.11, 0.08, 0.02]}}, "r²SCAN+rVV10_structure": {"formula": "O96Hf24Zr24Ti40N30H1", "cell_A": [[5.245, 0.0, 0.0], [0.005, 15.105, 0.0], [0.871, -7.48, 29.945]], "only_these_atoms_are_printed": "those within 4.5 Å of the defect", "atoms_x_y_z_A": "O 0.74 6.57 5.72; O 1.44 8.93 6.31; O 4.09 8.53 6.33; Zr 2.87 4.86 7.48; Zr 2.85 9.95 7.56; Hf 0.24 7.59 7.62; O 4.66 5.79 8.09; O 2.09 6.65 8.13; O 4.60 10.96 8.32; O 1.33 3.96 8.77; O 3.96 3.53 8.77; O 1.33 9.12 8.80; O 3.89 8.59 8.86; H 0.42 7.19 9.58; Hf 5.21 5.01 9.99; Zr 2.38 7.58 10.01; Hf 5.11 9.89 10.10; O 3.53 6.02 10.70; O 4.15 3.68 11.23; O 1.52 3.80 11.28; O 1.09 6.24 11.36; O 1.41 8.89 11.38; O 4.10 8.55 11.44; Zr 2.73 5.05 12.45; Hf 0.25 7.63 12.70; O 4.43 6.05 13.43; O 1.81 6.47 13.75"}, "run_times": ["r²SCAN+rVV10 relaxation of the film's bulk crystal in VASP (12 atoms): 974 s on 32 vCPUs (AMD EPYC).", "r²SCAN+rVV10, PBEsol, LDA, RPBE, TASK band edges of the film's bulk crystal in VASP (12 atoms): 110 s on 32 vCPUs (AMD EPYC).", "HSE06 band edges of the film's bulk crystal in VASP (12 atoms): 2,856 s on 32 vCPUs (AMD EPYC).", "r²SCAN+rVV10 Berry phases and PBEsol optical permittivity of the film's bulk crystal in VASP (12 atoms): 1,084 s on 32 vCPUs (AMD EPYC).", "r²SCAN+rVV10 relaxation of an electrode's bulk crystal in VASP (8 atoms): 752 s on 16 vCPUs (AMD EPYC).", "r²SCAN+rVV10 relaxation and single points of a molecule in VASP (2 atoms): 117 s on 16 vCPUs (AMD EPYC).", "search for an interface's structure with the learned potential PET-MAD, 2 runs (142 atoms): 795 to 835 s each on 32 vCPUs (AMD EPYC).", "first relaxation of a capacitor with the learned potential PET-MAD, 8 runs (178 to 214 atoms): 18 to 47 s each on 8 vCPUs (AMD EPYC, Intel Xeon).", "r²SCAN+rVV10 relaxation of a capacitor in VASP, with steps from PET-MAD, 13 runs (178 to 215 atoms): 3,230 to 15,565 s each on 32 vCPUs (AMD EPYC, Intel Xeon).", "search for a defect's site with the learned potential PET-MAD (214 atoms): 123 s on 32 vCPUs (Intel Xeon).", "r²SCAN+rVV10 single point of a capacitor in VASP, with Bader charges by critic2, 2 runs (214 to 215 atoms): 2,504 to 3,747 s each on 32 vCPUs (AMD EPYC).", "PBEsol, LDA, RPBE single points of a capacitor in VASP, 2 runs (214 to 215 atoms): 2,857 to 4,435 s each on 32 vCPUs (AMD EPYC, Intel Xeon).", "PBEsol single point of a capacitor in VASP, 2 runs (214 to 215 atoms): 2,307 to 3,536 s each on 32 vCPUs (AMD EPYC).", "r²SCAN+rVV10 single point of a capacitor with spin in VASP, 2 runs (214 to 215 atoms): 5,793 to 5,934 s each on 32 vCPUs (AMD EPYC).", "TASK single point of a capacitor in VASP (214 atoms): 1,863 s on 32 vCPUs (AMD EPYC).", "r²SCAN+rVV10 band edges and Berry phase of a crystal that repeats the film's middle in VASP (12 atoms): 80 s on 32 vCPUs (AMD EPYC)."]}